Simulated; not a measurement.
{"formula": "Cs2Y7CBr18", "space_group": "R-3", "property": "band gap", "method": {"name": "HSE06, without phonons or spin–orbit coupling", "program": "The DFT code, with its own PAW data", "known_error": "We have no test on such magnets, and in our tests on 44 magnetic insulators of 3d metals HSE06 missed the measured gap by 0.7 eV on average."}, "notes": ["The remaining notes are on the crystal's structure and ground state.", "Without a U, r²SCAN+rVV10 can turn an insulating oxide or halide with moments into a metal.", "r²SCAN+rVV10 can give a metal moments that are too large, or that the real one lacks, and can choose the wrong order."], "caution": "The crystal's structure or ground state is in some doubt; see the notes after the results.", "values": {"band_gap_eV": 0.35, "gap_type": null, "least_direct_gap_eV": null, "sizes_of_the_largest_moments_within_atomic_spheres_μB": {"Y": 0.1}}, "structure": {"cell": {"a": 10.32, "c": 28.584}, "sites": [["Cs", "6c", 0, 0, 0.2785], ["Y", "3a", 0, 0, 0], ["Y", "18f", 0.0516, 0.2274, 0.5515], ["C", "3b", 0, 0, 0.5], ["Br", "18f", 0.0424, 0.2321, 0.1688], ["Br", "18f", 0.0496, 0.2432, 0.944], ["Br", "18f", 0.053, 0.2397, 0.3868]], "relaxed_in": "r²SCAN+rVV10", "starting_structure": "a guess, made by putting other elements into another crystal's structure, and relaxing or resizing it with learned potentials"}, "ground_state": {"method": "r²SCAN+rVV10", "program": "dft", "energy_above_hull_meV_per_atom": 5, "band_gap_eV": 0.0, "magnetic_order": "ferromagnetic", "kind_of_order_is_decided_in_this_method": false}, "notes_on_the_results": {"notes": ["By itself the majority spin has a gap of 0.35 eV, and the minority spin one of 3.30.", "The band edges were sought over the whole zone, but the least direct gap wasn't.", "HSE06's state is the lowest that the DFT code found in a search among other orbitals, spin states and valences, in the ground state's cell and magnetic order.", "It lies 3.4 meV per atom below the state that HSE06 reaches without a search, which has no gap.", "Its electrons have less symmetry than the structure, which wasn't relaxed in that state.", "A distortion would probably widen the gap.", "The search can miss a lower state, and doesn't try orders of the charges or orbitals that need a larger cell.", "The gap is from a k-mesh of 25 points, and changes by under 1% on one of 98.", "The remaining notes are on the crystal's structure and ground state.", "The magnetic order is undecided, since a rougher run with opposed spins, which are slight within the atomic spheres, ended near or below parallel spins and wasn't followed up.", "The ground state's Fermi level lies less than 0.1 eV above a gap of about 2.5 eV, with 1 electron between them for every 28 atoms. A functional without exact exchange, or a high symmetry, can spread out a carrier that the real crystal traps."]}, "run_times": {"this_property": ["HSE06 single point (28 atoms, 25 k-points, spin-polarised): 3.7 min on 16 vCPUs (Intel Xeon).", "HSE06 search for a lower state of the electrons (28 atoms, 25 k-points, spin-polarised): 24 min on 16 vCPUs (Intel Xeon).", "HSE06 single point with a search for the band edges (28 atoms, 25 k-points, spin-polarised): 2.6 min on 16 vCPUs (Intel Xeon).", "HSE06 single point with a search for the band edges, on a denser k-mesh (28 atoms, 98 k-points, spin-polarised): 8.6 min on 16 vCPUs (Intel Xeon).", "Together these used 10 vCPU-hours."]}}